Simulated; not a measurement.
{"step": "Ta(NH3)Cl2* → Ta(NH3)Cl* + Cl*", "face": "ε-TaN(10-11)", "method": "r²SCAN+rVV10 single points in two plane-wave PAW programs, our DFT code and VASP 6.6.1 (at 600 eV, mostly on its GW or hard potentials, with real-space projectors and from a rough start in RPBE), on a saddle and the minima on its two sides, as rev-vdW-DF2 made them from a learned potential's path. They share the slab of 96 atoms, the k-mesh and the smearing. Both values are without spin, so that they can be compared. rev-vdW-DF2 found no moment at the saddle, though r²SCAN may have a lower, magnetic state. The minima needn't be the lowest states of the reactants and products, and a star marks what is adsorbed. This tests the programs, and says nothing of the functional's own error.", "bonded": {"before": "Ta to 2 N and 5 Ta; Cl to 1 Ta (×2)", "top": "Ta to 2 N and 4 Ta; Cl to 1 Ta (×2)", "after": "Ta to 2 N and 4 Ta; Cl to 1 Ta (×2)"}, "top_above_the_minimum_before_it_eV": {"our DFT code": 0.065, "VASP": 0.066, "difference": "0.001 eV, of values near zero"}, "top_above_the_minimum_after_it_eV": {"our DFT code": 0.582, "VASP": 0.587, "difference": "0.005 eV, 0.9% of their mean size"}, "run_times": ["r²SCAN+rVV10 single point on a slab in our DFT code, with a search for lower electronic states, 3 runs (103 atoms): 232 to 947 s each on 16 vCPUs (AMD EPYC, Intel Xeon)."]}